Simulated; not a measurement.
{"series": "Pd in place of Mo at the dislocations of Mo", "what_changes": "the dislocation", "about": "These values are gathered from the members' own records, and the series may have further members that aren't given here. A pair of members is compared in the methods that have both. The methods disagree on it if two put it in opposite orders, each by more than any stated margin, and it's otherwise too close to tell if one is within that margin. Signs are counted likewise. A percentage is null where the mean size is within the margin. Agreement between methods doesn't show that they're right.", "quantities": [{"quantity": "the binding energy at the best place found, in eV (positive for attraction)", "methods_and_checks": ["Plane-wave PAW DFT, on periodic arrays of dislocations 1 to 4 nm apart. PBEsol relaxed the structures, or RPBE those of Fe, Co and Ni, and the other methods are single points. This kind of calculation narrowly missed its check against measurements. r²SCAN gave 9 of 13 bindings within a factor of 1.5 (median error 18%), while H in Al, N in Fe, O in Ta and Ag in Al were 36 to 70% too weak. Differences between like cases had 13 of 16 signs right, but a median error of 53%, where 50% was allowed. That covers only the hosts Al, Fe, Ni, Cu, Ag, Ta and W."], "members": [{"member": "1/2⟨111⟩ edge dislocation", "PBEsol": 0.98, "r²SCAN": 1.03, "RPBE": 0.91}, {"member": "1/2⟨111⟩ screw dislocation", "PBEsol": 0.99, "r²SCAN": 1.01, "RPBE": 0.95}, {"member": "1/2⟨111⟩ 71° mixed dislocation", "PBEsol": 0.82, "r²SCAN": 0.88, "RPBE": 0.85}, {"member": "⟨100⟩ edge dislocation", "PBEsol": 1.28, "r²SCAN": 1.34, "RPBE": 1.18}], "agreement": {"margin": 0.03, "all methods": {"on_each_member's_sign": {"agree": 4, "disagree": 0}, "on_each_pair's_order": {"agree": 5, "disagree": 0, "too_close_to_tell": 1}}, "r²SCAN against PBEsol": {"on_each_member's_sign": {"agree": 4, "disagree": 0}, "on_each_pair's_order": {"agree": 5, "disagree": 0, "too_close_to_tell": 1}, "mean_difference": 0.0475, "mean_absolute_difference_as_percent_of_the_mean_size": 4.7, "mean_absolute_difference_in_changes_between_members_as_percent_of_their_mean_size": 9.4}, "RPBE against PBEsol": {"on_each_member's_sign": {"agree": 4, "disagree": 0}, "on_each_pair's_order": {"agree": 5, "disagree": 0, "too_close_to_tell": 1}, "mean_difference": -0.045, "mean_absolute_difference_as_percent_of_the_mean_size": 5.9, "mean_absolute_difference_in_changes_between_members_as_percent_of_their_mean_size": 30.2}}}]}